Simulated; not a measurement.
{"formula": "PtSe2Br2", "space_group": "C2/m", "property": "Bader charges", "method": {"name": "r²SCAN+rVV10, with Bader's analysis of the density", "program": "our DFT code", "known_error": "In our tests on over 100 crystals, our DFT code's and VASP's mean charges of an element differed by 0.01 e in the median, and by about 0.3 e at most, in perchlorates, where our DFT code's match a calculation with all the electrons."}, "notes": ["A Bader charge is not an oxidation state: in a salt it's usually smaller, and in an alloy it also counts how the atoms share the space.", "Our own script averages the atoms' charges, and gives any maximum of the density on a bond between two like atoms of a non-metal or metalloid to those atoms.", "The values leave out spin–orbit coupling."], "caution": "The crystal's structure or ground state is in some doubt; see the notes after the results.", "values": {"mean_charges_e": {"Pt": 0.31, "Se": 0.14, "Br": -0.29}, "mean_basin_volumes_Å3": {"Pt": 17.4, "Se": 21.9, "Br": 31.1}}, "structure": {"cell": {"a": 14.173, "b": 3.78, "c": 4.665, "beta": 98.9}, "sites": [["Pt", "2a", 0, 0, 0], ["Se", "4i", 0.4417, 0, 0.2846], ["Br", "4i", 0.1666, 0, 0.2578]], "relaxed_in": "r²SCAN+rVV10", "starting_structure": "a guess, made by putting other elements into another crystal's structure, and relaxing or resizing it with learned potentials"}, "ground_state": {"method": "r²SCAN+rVV10", "program": "our DFT code", "energy_above_hull_meV_per_atom": 0, "magnetic_order": "none"}, "notes_on_the_results": {"notes": ["The remaining notes are on the crystal's structure and ground state.", "In our tests on compounds of Rh, Ir, Pd, Pt or Au with oxygen or a halogen, so narrow a gap in r²SCAN+rVV10 was typically 45 to 65% narrower than HSE06's, which may itself be too wide."]}, "run_times": {"this_property": ["Our DFT code, r²SCAN+rVV10 single point with Bader charges (5 atoms, 288 k-points): 28 s on 4 vCPUs (Intel Xeon)."]}}